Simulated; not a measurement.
{"property": "energy of slip along a plane", "host": "SnO2", "host_structure": "rutile-type", "slip": "slip by [0 0 1] on (1 1 0)", "series": ["The slip by [0 0 1] on (1 1 0) in rutile-type crystals", "Slip in rutile-type SnO2"], "definition": "It's the generalised stacking-fault energy: the excess over the perfect crystal, for each unit of area, as the crystal above a plane slips on that below. Its highest value is the unstable fault energy, and isn't a dislocation's Peierls barrier. On the straight path the atoms and the cell relax only along the normal. Its second half mirrors its first. No atom relaxes along the vector, and the plane keeps its smallest cell, so a lower route may exist. This slip was chosen for its wide gap and short vector, and needn't be one that the crystal uses. Where the plane has unlike gaps between its layers of atoms, the curve is for one of them, which the structure shows.", "method": "r²SCAN, with plane waves and PAW, in a leaning periodic cell of 42 atoms with no vacuum, and one slip plane in its 24 Å. The learned potential PET-MAD mapped 121 shifts, up to 1.1 Å to either side of the straight path, in each of 2 gaps between atomic planes, and chose the gap. It found no route over 4% lower, and r²SCAN's top fell by under 2% when it was shaken and freed sideways. The plane waves faded out smoothly about a cutoff of 540 eV, with Gaussian smearing of 0.05 eV, and energies are taken to zero width. It was relaxed on 8×4×2 (generalised) k-points, and its energy is on 14×7×1 (generalised). The DFT code's search for lower electronic states ran on each final structure, and included magnetic ones. HSE06, PBEsol and LDA repeated the highest points as single points on r²SCAN's structures, at 510, 510 and 510 eV. The structures were scaled by 1.002 for PBEsol and 0.994 for LDA, which brings the pure host to that functional's own volume. HSE06 took the coarser mesh, and its energies add r²SCAN's change from that to the finer one. There is no spin–orbit coupling, and no vibration or temperature. Neighbours are listed out to 2.51 Å, or to 1.22 times the nearest one's distance if that is more.", "known_errors": "The energy of slip hasn't been checked against measurements. Cells half as long again moved six curves' tops by 0.3% on average. A search on a wider grid, with about four times the points, found no lower unbroken path for any of 20 curves drawn at random.", "geometry_r2SCAN": {"vector_in_the_printed_cells_ang": [-3.201, 0.0, 0.0], "its_length_ang": 3.201, "gap_between_the_atomic_planes_ang": 0.753}, "straight_path": {"highest_energy_mJ_per_m2": {"r2SCAN": 2191, "HSE06": 2202, "PBEsol": 1997, "LDA": 2148}, "agreement": "The methods agree on the sign. They span 205, or 10% of their mean size.", "its_share_of_the_vector": 0.5, "steepest_slope_r2SCAN_GPa": 23.98, "curve_r2SCAN": {"share_of_the_vector": [0.083, 0.167, 0.25, 0.333, 0.417, 0.5], "energy_mJ_per_m2": [136, 526, 1107, 1717, 2093, 2191], "restoring_stress_GPa": [10.08, 18.81, 23.78, 20.06, 7.98, 0.0], "expansion_along_the_normal_ang": [0.0, 0.01, 0.05, 0.15, 0.38, 0.5], "gap_on_the_mesh_eV": [2.06, 1.92, 1.7, 1.45, 1.33, 1.31], "shortest_distance_across_the_plane_ang": ["Sn–O 2.07", "Sn–O 2.12", "O–Sn 2.22", "Sn–O 2.43", "O–O 2.77", "O–O 2.83"]}, "at_the_highest_point_r2SCAN": {"on_the_coarser_mesh_mJ_per_m2": 2191, "nearest_inequivalent_atoms": [{"element": "O", "height_ang": -4.01, "neighbours_ang": "1 Sn at 2.022, 2 Sn at 2.074", "bader_charge_e": -1.32}, {"element": "O", "height_ang": -3.22, "neighbours_ang": "1 Sn at 2.047, 2 Sn at 2.108", "bader_charge_e": -1.31}, {"element": "Sn", "height_ang": -1.99, "neighbours_ang": "1 O at 2.022, 4 O at 2.067", "bader_charge_e": 2.54}, {"element": "O", "height_ang": -1.93, "neighbours_ang": "1 Sn at 2.061, 2 Sn at 2.067", "bader_charge_e": -1.26}, {"element": "Sn", "height_ang": -1.85, "neighbours_ang": "2 O at 2.037, 2 O at 2.061, 2 O at 2.108", "bader_charge_e": 2.59}, {"element": "O", "height_ang": -0.59, "neighbours_ang": "2 Sn at 2.037", "bader_charge_e": -1.29}], "cell_ang": [[3.201, 0.0, 0.0], [0.0, 6.731, 0.0], [-1.6, -3.365, 24.054]], "atoms_ang": ["O 0.000 0.000 0.098", "Sn 0.000 3.365 1.387", "Sn 1.600 0.000 1.413", "O 1.600 2.059 1.398", "O 1.600 4.672 1.398", "O 0.000 0.000 2.720", "O 0.000 3.365 3.444", "Sn 0.000 0.000 4.796", "Sn 1.600 3.365 4.732", "O 1.600 5.425 4.763", "O 1.600 1.306 4.763", "O 0.000 3.365 6.052", "O 0.000 0.000 6.843", "Sn 0.000 3.365 8.074", "Sn 1.600 0.000 8.216", "O 1.600 2.059 8.132", "O 1.600 4.672 8.132", "O 0.000 0.000 9.475", "O 1.600 3.365 10.646", "Sn 1.600 0.000 12.048", "Sn 0.000 3.365 11.906", "O 0.000 -1.306 11.990", "O 0.000 1.306 11.990", "O 1.600 3.365 13.279", "O 1.600 0.000 14.070", "Sn 1.600 3.365 15.326", "Sn 0.000 0.000 15.389", "O 0.000 2.059 15.359", "O 0.000 -2.059 15.359", "O 1.600 0.000 16.677", "O 1.600 3.365 17.402", "Sn 1.600 0.000 18.735", "Sn 0.000 3.365 18.709", "O 0.000 -1.306 18.724", "O 0.000 1.306 18.724", "O 1.600 3.365 20.023", "O 1.600 0.000 20.786", "Sn 1.600 3.365 22.088", "Sn 0.000 0.000 22.088", "O 0.000 2.059 22.088", "O 0.000 -2.059 22.088", "O 1.600 0.000 23.390"]}}, "perfect_crystal_r2SCAN": {"space_group": "P4_2/mnm (136)", "unstrained_cell_to_which_the_indices_refer": {"a_ang": 4.759, "b_ang": 4.759, "c_ang": 3.201, "alpha": 90.0, "beta": 90.0, "gamma": 90.0}, "bulk_modulus_at_fixed_shape_and_sites_GPa": 216, "unstrained_gap_eV": 1.78, "atoms": [{"element": "O", "neighbours_ang": "1 Sn at 2.059, 2 Sn at 2.066", "bader_charge_e": -1.31}, {"element": "Sn", "neighbours_ang": "2 O at 2.059, 4 O at 2.066", "bader_charge_e": 2.63}]}, "run_times": ["r²SCAN relaxation of the perfect crystal, in the DFT code (6 atoms): 17 s on 8 vCPUs (AMD EPYC).", "a search of paths of slip on the learned potential PET-MAD (24 atoms): 50 s on 16 vCPUs (AMD EPYC).", "r²SCAN single points of the perfect crystal, in the DFT code (42 atoms): 92 s on 8 vCPUs (AMD EPYC).", "r²SCAN relaxations and single points along a slip, in the DFT code, 7 runs (42 atoms): 72 to 157 s each on 16 vCPUs (AMD EPYC).", "HSE06 single points on r²SCAN's structures, in the DFT code (42 atoms): 25 s on one H200.", "PBEsol search for the perfect crystal's volume, in the DFT code (6 atoms): 7 s on 8 vCPUs (AMD EPYC).", "PBEsol single points on r²SCAN's structures, in the DFT code (42 atoms): 74 s on 16 vCPUs (AMD EPYC).", "LDA search for the perfect crystal's volume, in the DFT code (6 atoms): 7 s on 8 vCPUs (AMD EPYC).", "LDA single points on r²SCAN's structures, in the DFT code (42 atoms): 70 s on 16 vCPUs (AMD EPYC)."]}